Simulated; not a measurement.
{"formula": "FrPaF6", "space_group": "R-3", "property": "effective masses", "method": {"name": "r²SCAN without spin–orbit coupling or phonons, as the bare bands' conductivity masses, averaged over each edge's carriers at 300 K", "program": "The DFT code and BoltzTraP2 26.3.1"}, "notes": ["A carrier's mass is the harmonic mean over directions.", "The distance to the next band is the least at one k-point, among the states within 0.1 eV of the edge.", "Values are capped at 50 mₑ. A heavier mass is only rough, and the interpolation's noise can make it far too light.", "In reality an actinide's 5f bands are much changed by spin–orbit coupling and by correlation, which are left out, so the figures for any edge that is made of them are only a rough guide.", "Coordinates of k are in the reciprocal axes of the conventional cell.", "The remaining notes are on the crystal's structure and ground state.", "Rough estimates, from structures that learned potentials relaxed, put some other structures of this formula higher, and DFT didn't calculate them.", "Nearly all the compounds of Fr from which the hull is built are copies of like elements' compounds, so a missing competing phase is likelier than usual.", "Few compounds of Pa have been made, so a missing competing phase is likelier than usual.", "Where empty 5f levels set the gap, that in r²SCAN can be far narrower than a hybrid functional's, and we haven't tested it against measurement.", "With spin–orbit coupling a gap in r²SCAN is usually too narrow, so it needn't be nearer the real one than the gap without."], "caution": "Some of these results are doubtful; see the notes after them.", "structure": {"cell": {"a": 8.142, "c": 8.496}, "sites": [["Fr", "3a", 0, 0, 0], ["Pa", "3b", 0, 0, 0.5], ["F", "18f", 0.0427, 0.2244, 0.6491]], "relaxed_in": "r²SCAN", "starting_structure": "a guess, made by putting other elements into another crystal's structure, with its cell estimated from like compounds, by learned potentials and a fit to DFT's volumes"}, "values": {"electron_mass_mₑ": "over 50", "electron_masses_by_direction_mₑ": {"in the ab plane": "over 50", "along c": "over 50"}, "electron_density_of_states_mass_mₑ": 48, "effective_density_of_conduction_states_at_300_K_per_cm3": 8.3e+21, "conduction_bottom_at": "zone-boundary point k = (0, 1, 0.5)", "distance_to_the_next_conduction_band_eV": 0.54, "hole_mass_mₑ": 3.2, "hole_masses_by_direction_mₑ": {"in the ab plane": 2.5, "along c": 6.4}, "hole_density_of_states_mass_mₑ": 6.2, "effective_density_of_valence_states_at_300_K_per_cm3": 3.9e+20, "valence_top_at": "zone-boundary point k = (0.5, 0.5, 0)", "distance_to_the_next_valence_band_eV": 0.17}, "ground_state": {"method": "r²SCAN", "program": "dft", "energy_above_hull_meV_per_atom": 0, "magnetic_order": "none"}, "notes_on_the_results": {"notes": ["Electrons, whose edge lies at the zone-boundary point k = (0, 1, 0.5): 2900 mₑ in the ab plane and 290 along c, with a harmonic mean of 730. Their density-of-states mass, with all bands and valleys, is 47.9 mₑ. At the edge's own wavevector, the next band lies 0.56 eV higher. Among the states within 0.1 eV of the edge, that vertical distance falls to about 0.54 eV."], "on_the_method": {"known_error": "We have no test on bands as narrow as its electrons' and holes', whose masses depend strongly on the functional, and whose real carriers often hop as small polarons."}}, "run_times": {"this_property": ["r²SCAN single point with band energies (8 atoms, 54 k-points, bands at 56 k-points): 11 s on 4 vCPUs (Intel Xeon).", "r²SCAN single point with band energies, 4 runs (8 atoms, 54 k-points): from 9 s (bands at 183 k-points) to 14 s (bands at 320 k-points) on 16 vCPUs (Intel Xeon), summing to 46 s.", "BoltzTraP2, band interpolation and Boltzmann transport (8 atoms, 4 bands, 506 irreducible k-points): 5 s on 4 vCPUs (AMD EPYC).", "Together these used 13 vCPU-minutes."]}}